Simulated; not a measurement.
{"series": "Single impacts of Ar on a monolayer of WSe₂, along the normal, aimed at a point 0.1 Å from the highest W atom", "what_changes": "the impact's energy", "about": "These values are gathered from the members' own records, and the series may have further members that aren't given here. A pair of members is compared in the methods that have both. The methods disagree on it if two put it in opposite orders, each by more than any stated margin, and it's otherwise too close to tell if one is within that margin. Signs are counted likewise. A percentage is null where the mean size is within the margin. Agreement between methods doesn't show that they're right.", "quantities": [{"quantity": "the share of its energy that the projectile takes away, in %", "methods_and_checks": ["Each value is from one trajectory of a neutral atom into a slab at rest, by Born–Oppenheimer dynamics in VASP in the functional that is named. It hasn't been checked against measurements. The periodic cells are small, which can change what leaves and the damage. Such cells were tested against much larger ones with Ar, on a learned potential. Where either cell lost an atom off its top, both lost as many in about 70%. The counts of broken bonds differed by 28% of their mean. Bonds are judged by distance."], "members": [{"member": "15 eV", "note": "In r²SCAN: The Ar is reflected, and keeps 5.21 eV (34.7% of its energy). Nothing else leaves within 266 fs. No bond is left broken or new.", "r²SCAN": 34.7}, {"member": "25 eV", "note": "In r²SCAN: The Ar is reflected, and keeps 6.00 eV (24.0% of its energy). Nothing else leaves within 313 fs. No bond is left broken or new.", "r²SCAN": 24.0}, {"member": "35 eV", "note": "In r²SCAN: The Ar is reflected, and keeps 10.85 eV (31.0% of its energy). Knocked out through the back: WSe₃. Once relaxed, atoms of the slab that have moved by over 1 Å: 1 Se (it began level with the host's top), of which 1 took a like atom's place. The furthest move is 2.63 Å. Bonds between its remaining atoms that are broken: none. New ones: none. Its own record lists a doubt.", "r²SCAN": 31.0}, {"member": "50 eV", "note": "In r²SCAN: The Ar is reflected, and keeps 17.39 eV (34.8% of its energy). Nothing else leaves within 787 fs. Once relaxed, atoms of the slab that have moved by over 1 Å: 1 W and 4 Se (the deepest began 3.3 Å beneath the host's top), of which 2 took a like atom's place. The furthest move is 7.29 Å. Bonds between its remaining atoms that are broken: 8 W–Se. New ones: 1 Se–Se (2.36 Å). Still in the cell, but no longer within a bond's length of the slab: WSe₂. Its own record lists a doubt.", "r²SCAN": 34.8}]}, {"quantity": "the projectile's greatest depth beneath the host's highest atom, in Å", "methods_and_checks": ["Each value is from one trajectory of a neutral atom into a slab at rest, by Born–Oppenheimer dynamics in VASP in the functional that is named. It hasn't been checked against measurements."], "members": [{"member": "15 eV", "r²SCAN": -0.74}, {"member": "25 eV", "r²SCAN": -0.18}, {"member": "35 eV", "note": "Its own record lists a doubt.", "r²SCAN": 0.09}, {"member": "50 eV", "note": "Its own record lists a doubt.", "r²SCAN": 0.28}]}, {"quantity": "the greatest kinetic energy of any of the slab's atoms, in eV", "methods_and_checks": ["Each value is from one trajectory of a neutral atom into a slab at rest, by Born–Oppenheimer dynamics in VASP in the functional that is named. It hasn't been checked against measurements."], "members": [{"member": "15 eV", "r²SCAN": 1.62}, {"member": "25 eV", "r²SCAN": 2.83}, {"member": "35 eV", "note": "Its own record lists a doubt.", "r²SCAN": 5.79}, {"member": "50 eV", "note": "Its own record lists a doubt.", "r²SCAN": 14.53}]}, {"quantity": "the potential energy at the step with the greatest force on the projectile, in eV", "methods_and_checks": ["Single points in VASP on structures from one r²SCAN trajectory for each member, counted from the slab at rest and the projectile far away. All the methods share those structures, and what an impact leaves is partly chance, so their agreement doesn't make a jump between members a trend. No such energy has been checked against a measurement."], "members": [{"member": "15 eV", "r²SCAN": 11.22, "r²SCAN+rVV10": 11.04, "PBEsol": 10.23, "RPBE": 11.58}, {"member": "25 eV", "r²SCAN": 17.21, "r²SCAN+rVV10": 17.0, "PBEsol": 15.81, "RPBE": 17.77}, {"member": "35 eV", "note": "Its own record lists a doubt.", "r²SCAN": 26.71, "r²SCAN+rVV10": 26.5, "PBEsol": 25.0, "RPBE": 27.2}, {"member": "50 eV", "note": "Its own record lists a doubt.", "r²SCAN": 40.01, "r²SCAN+rVV10": 39.81, "PBEsol": 38.16, "RPBE": 40.59}], "agreement": {"margin": 0.2, "all methods": {"on_each_member's_sign": {"agree": 4, "disagree": 0}, "on_each_pair's_order": {"agree": 6, "disagree": 0}}, "r²SCAN+rVV10 against r²SCAN": {"on_each_member's_sign": {"agree": 4, "disagree": 0}, "on_each_pair's_order": {"agree": 6, "disagree": 0}, "mean_difference": -0.2, "mean_absolute_difference_as_percent_of_the_mean_size": 0.8, "mean_absolute_difference_in_changes_between_members_as_percent_of_their_mean_size": 0.1}, "PBEsol against r²SCAN": {"on_each_member's_sign": {"agree": 4, "disagree": 0}, "on_each_pair's_order": {"agree": 6, "disagree": 0}, "mean_difference": -1.49, "mean_absolute_difference_as_percent_of_the_mean_size": 6.3, "mean_absolute_difference_in_changes_between_members_as_percent_of_their_mean_size": 3.0}, "RPBE against r²SCAN": {"on_each_member's_sign": {"agree": 4, "disagree": 0}, "on_each_pair's_order": {"agree": 6, "disagree": 0}, "mean_difference": 0.498, "mean_absolute_difference_as_percent_of_the_mean_size": 2.1, "mean_absolute_difference_in_changes_between_members_as_percent_of_their_mean_size": 0.8}}}, {"quantity": "the lasting energy of the relaxed slab and of all that left it, in eV", "methods_and_checks": ["Single points in VASP on structures from one r²SCAN trajectory for each member, counted from the slab at rest and the projectile far away. All the methods share those structures, and what an impact leaves is partly chance, so their agreement doesn't make a jump between members a trend. No such energy has been checked against a measurement. The periodic cells are small, which can change what leaves and the damage. Such cells were tested against much larger ones with Ar, on a learned potential. Where either cell lost an atom off its top, both lost as many in about 70%. The counts of broken bonds differed by 28% of their mean. Bonds are judged by distance."], "members": [{"member": "15 eV", "note": "No bond is left broken or new."}, {"member": "25 eV", "note": "No bond is left broken or new."}, {"member": "35 eV", "note": "One k-point couples the damage to its periodic images, so each method's value includes -0.03 eV, by which a shifted 2×2 mesh changes r²SCAN's on the same structures. Its own record lists a doubt.", "r²SCAN": 11.24, "r²SCAN+rVV10": 12.24, "PBEsol": 12.5, "RPBE": 9.11}, {"member": "50 eV", "note": "One k-point couples the damage to its periodic images, so each method's value includes -0.04 eV, by which a shifted 2×2 mesh changes r²SCAN's on the same structures. Its own record lists a doubt.", "r²SCAN": 13.86, "r²SCAN+rVV10": 14.4, "PBEsol": 15.3, "RPBE": 12.45}], "agreement": {"margin": 0.3, "all methods": {"on_each_member's_sign": {"agree": 2, "disagree": 0}, "on_each_pair's_order": {"agree": 1, "disagree": 0}}, "r²SCAN+rVV10 against r²SCAN": {"on_each_member's_sign": {"agree": 2, "disagree": 0}, "on_each_pair's_order": {"agree": 1, "disagree": 0}, "mean_difference": 0.77, "mean_absolute_difference_as_percent_of_the_mean_size": 6.1, "mean_absolute_difference_in_changes_between_members_as_percent_of_their_mean_size": 17.6}, "PBEsol against r²SCAN": {"on_each_member's_sign": {"agree": 2, "disagree": 0}, "on_each_pair's_order": {"agree": 1, "disagree": 0}, "mean_difference": 1.35, "mean_absolute_difference_as_percent_of_the_mean_size": 10.8, "mean_absolute_difference_in_changes_between_members_as_percent_of_their_mean_size": 6.9}, "RPBE against r²SCAN": {"on_each_member's_sign": {"agree": 2, "disagree": 0}, "on_each_pair's_order": {"agree": 1, "disagree": 0}, "mean_difference": -1.77, "mean_absolute_difference_as_percent_of_the_mean_size": 14.1, "mean_absolute_difference_in_changes_between_members_as_percent_of_their_mean_size": 27.5}}}]}